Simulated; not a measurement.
{"material": "amorphous Si₉₁Mg₉ oxynitride with 16% N", "family": "silicate, aluminate and oxynitride glasses", "design": {"Al": 0, "Mg": 9, "Sr": 0, "La": 0, "Y": 0, "Sc": 0, "Ta": 0, "Ti": 0, "nitrogen": 16}, "nominal_atomic_percent": {"Si": 32.87, "Mg": 3.25, "O": 53.66, "N": 10.22}, "method": "One small cell of this glass, which a learned potential quenched from the melt. r²SCAN in the DFT code relaxed the atoms without spin, in a cell whose volume the potential had set, and HSE06 was run on the result. A gap lies between a cell's highest filled and lowest empty levels at Γ, so tail and defect states count. The formation energy is from the elements' crystals and O₂ and N₂ molecules, with no correction. The quench is many orders of magnitude faster than any real melt's, and the glass has no hydrogen or pores, so a deposited film may be denser or lighter. This composition may crystallise, unmix or lose nitrogen when it is really melted.", "check_against_measurements": "None of these values has been checked against measurements.", "atoms_in_the_cell": {"Mg": 3, "N": 8, "O": 43, "Si": 26}, "shows_crystalline_order": false, "formation_energy_ev_per_atom": -2.538, "r2scan_gap_ev": 3.974, "hse06_gap_ev": 4.935, "relaxation": {"converged": true, "steps": 8, "energy_change_ev": -0.156, "largest_force_left_ev_per_angstrom": 0.067}, "structure_from_the_learned_potential": {"cubic_cell_side_angstrom": 10.284, "positions_angstrom": {"Mg": [[7.75, 6.202, 1.038], [7.262, 0.19, 7.03], [2.497, 4.312, 9.261]], "N": [[7.228, 0.261, 4.575], [4.344, 4.785, 3.074], [6.715, 2.175, 7.195], [4.924, 4.11, 6.295], [5.56, 2.591, 1.862], [3.141, 6.718, 5.119], [4.863, 6.856, 7.348], [7.739, 8.028, 0.064]], "O": [[10.176, 7.435, 6.113], [6.98, 6.056, 6.559], [0.574, 3.539, 9.499], [6.828, 8.572, 2.542], [5.113, 8.629, 0.62], [2.855, 5.239, 7.498], [10.058, 10.032, 5.641], [9.044, 2.187, 4.912], [0.417, 3.13, 1.96], [0.839, 1.813, 6.639], [9.922, 8.194, 8.679], [6.747, 0.296, 0.847], [2.042, 7.609, 7.561], [2.603, 9.006, 0.287], [7.29, 2.584, 10.027], [8.898, 8.373, 3.991], [3.036, 0.265, 7.111], [1.253, 0.688, 1.406], [3.571, 3.877, 0.619], [0.18, 5.738, 8.106], [3.425, 8.178, 2.69], [4.664, 1.494, 5.552], [3.673, 6.496, 0.788], [5.47, 9.461, 6.791], [6.527, 2.995, 4.362], [3.648, 1.198, 0.348], [8.028, 1.976, 2.4], [7.523, 8.286, 7.526], [2.088, 5.515, 2.955], [7.002, 4.934, 2.28], [2.849, 2.821, 7.761], [6.121, 4.484, 8.629], [1.582, 0.836, 9.101], [6.478, 7.993, 5.022], [3.61, 9.42, 4.894], [1.626, 5.203, 0.662], [9.299, 5.015, 0.251], [8.577, 3.831, 8.142], [1.265, 8.462, 4.114], [0.976, 1.394, 3.971], [2.898, 2.332, 2.566], [8.274, 0.033, 8.703], [2.538, 4.033, 5.182]], "Si": [[0.397, 4.193, 0.776], [3.284, 3.917, 6.601], [2.864, 8.182, 4.196], [4.263, 10.276, 6.084], [7.129, 3.148, 8.503], [5.743, 5.325, 7.26], [8.362, 8.74, 8.912], [7.747, 1.727, 4.004], [7.345, 8.953, 4.039], [6.943, 1.847, 1.149], [0.426, 7.293, 7.626], [3.696, 8.087, 1.1], [3.113, 5.24, 4.186], [9.698, 4.604, 8.91], [6.663, 8.97, 0.962], [10.169, 8.56, 4.944], [0.07, 1.308, 5.302], [2.019, 1.366, 7.652], [3.107, 5.221, 1.647], [5.761, 2.654, 5.917], [6.276, 7.694, 6.623], [3.972, 2.439, 1.345], [2.268, 0.299, 0.187], [1.348, 1.868, 2.5], [3.244, 6.759, 6.858], [5.855, 4.005, 2.859]]}}, "structure_relaxed_by_dft": {"cubic_cell_side_angstrom": 10.284, "positions_angstrom": {"Mg": [[7.788, 6.3, 1.171], [7.237, 0.188, 7.125], [2.468, 4.344, 9.249]], "N": [[7.223, 0.211, 4.437], [4.365, 4.799, 3.057], [6.719, 2.18, 7.192], [4.954, 4.12, 6.274], [5.565, 2.614, 1.843], [3.129, 6.71, 5.122], [4.898, 6.863, 7.322], [7.707, 8.025, 0.028]], "O": [[10.172, 7.421, 6.125], [7.042, 6.046, 6.622], [0.569, 3.556, 9.527], [6.856, 8.411, 2.501], [5.09, 8.693, 0.637], [2.909, 5.223, 7.496], [10.006, 10.006, 5.622], [9.006, 2.156, 4.912], [0.441, 3.18, 1.987], [0.787, 1.784, 6.63], [9.923, 8.18, 8.684], [6.769, 0.28, 0.922], [2.049, 7.586, 7.573], [2.579, 9.021, 0.306], [7.28, 2.56, 10.019], [8.883, 8.296, 3.996], [2.997, 0.253, 7.043], [1.232, 0.736, 1.381], [3.53, 3.879, 0.628], [0.205, 5.719, 8.114], [3.404, 8.169, 2.694], [4.643, 1.529, 5.542], [3.712, 6.512, 0.798], [5.468, 9.522, 6.798], [6.532, 2.971, 4.351], [3.63, 1.224, 0.353], [8.037, 2.031, 2.382], [7.543, 8.348, 7.488], [2.092, 5.51, 2.955], [7.042, 4.943, 2.319], [2.822, 2.808, 7.725], [6.091, 4.472, 8.633], [1.585, 0.817, 9.077], [6.46, 7.946, 5.013], [3.634, 9.41, 4.879], [1.626, 5.265, 0.653], [9.31, 5.038, 0.276], [8.547, 3.874, 8.166], [1.258, 8.469, 4.135], [0.952, 1.374, 3.964], [2.898, 2.327, 2.591], [8.318, 0.044, 8.741], [2.548, 4.027, 5.168]], "Si": [[0.406, 4.232, 0.795], [3.308, 3.899, 6.581], [2.852, 8.181, 4.202], [4.275, 0.009, 6.059], [7.105, 3.147, 8.508], [5.764, 5.332, 7.268], [8.37, 8.755, 8.914], [7.735, 1.697, 3.967], [7.325, 8.885, 4.001], [6.95, 1.84, 1.155], [0.427, 7.285, 7.633], [3.691, 8.109, 1.108], [3.134, 5.237, 4.182], [9.69, 4.606, 8.93], [6.66, 8.954, 0.968], [10.148, 8.529, 4.946], [0.024, 1.272, 5.286], [1.996, 1.345, 7.615], [3.122, 5.242, 1.655], [5.78, 2.65, 5.901], [6.344, 7.66, 6.611], [3.965, 2.45, 1.367], [2.258, 0.317, 0.186], [1.343, 1.889, 2.511], [3.268, 6.761, 6.862], [5.88, 4.018, 2.85]]}}, "run_times": ["a learned potential's quench at 7 K/ps in LAMMPS, 4 melts to a run, 4 runs (396 to 404 atoms): 5,007 to 5,083 s each on 4 vCPUs (AMD EPYC).", "a learned potential's quench of 6 small cells in LAMMPS (80 atoms): 309 s on 4 vCPUs (AMD EPYC).", "r²SCAN relaxation, 6 runs (78 to 80 atoms): 28 to 64 s each on 16 vCPUs (AMD EPYC, Intel Xeon).", "r²SCAN single point, 6 runs (78 to 80 atoms): 4 to 19 s each on 16 vCPUs (AMD EPYC, Intel Xeon).", "HSE06 single point, 6 runs (78 to 80 atoms): 11 to 39 s each on 16 vCPUs (AMD EPYC, Intel Xeon)."]}